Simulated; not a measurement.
{"series": "Wet etching by H₃O⁺ (hydrolysis), with 2 further water molecules: Si(OSiH₃)–OSiH₃, with OH or F on the centre", "what_changes": "the number of F groups on the centre", "about": "These values are gathered from the members' own records, and the series may have further members that aren't given here. A pair of members is compared in the methods that have both. The methods disagree on it if two put it in opposite orders, each by more than any stated margin, and it's otherwise too close to tell if one is within that margin. Signs are counted likewise. A percentage is null where the mean size is within the margin. Agreement between methods doesn't show that they're right.", "quantities": [{"quantity": "the free-energy barrier at 25 °C, in kJ/mol, as the largest rise from the separate reactants, their complex or an intermediate", "methods_and_checks": ["Each cluster is a free molecule, whose name gives the bond that breaks after a dash, or as atoms 1 and 2 of its SMILES, and one step's rate isn't a film's etch rate. The functionals' values are def2-TZVPD single points by PySCF 2.15.1, in SMD water unless another continuum is named, on B3LYP-D4's structures, which a learned potential proposed, and with B3LYP-D4's vibrations. Any CCSD(T) is Psi4 1.11's DLPNO, with MP2's correction to the basis limit and ωB97M-V's solvation. The separate reactants are the cluster alone, and the etchant with its waters, each at 1 mol/L but for water, which is pure. Every method's barrier is along the path whose top is the lowest found by ωB97M-V, though it may start from a minimum beside that path, and every method's highest free energy is on that same path, which needn't be the lowest by the other methods. These calculations missed their check against measurements. ωB97M-V's barriers are 13 kJ/mol (17%) off on average for molecules in water, and order 49 of 53 clearly different pairs rightly, but its differences are about as far off as the measured ones are large. Against films' etch rates it's 27 kJ/mol (30%) off for Si, Ge and their compounds, and 44 (54%) too low for metals' oxides. It orders only 24 of 35 clear pairs of films rightly, and wrongly makes nitride faster than silica in dilute HF, and Ge slower than Si in H₂O₂.", "H₃O⁺ has to stay beside the bond, and one of its own few waters attacks, so its barrier is probably higher than in a bath. ", "Water's own path also runs in such a bath, so a barrier above water's doesn't mean that this etchant slows the step."], "members": [{"member": "Si(OSiH₃)(OH)₂–OSiH₃", "note": "Associative.", "PBE0-D3(BJ)": 86.5, "r²SCAN-D4": 85.3, "LC-ωPBE-D3(BJ)": 85.8, "CCSD(T)": 87.9, "ωB97M-V in C-PCM": 81.6}, {"member": "Si(OSiH₃)F₂–OSiH₃", "note": "Associative. Its record lists a doubt.", "PBE0-D3(BJ)": 88.2, "r²SCAN-D4": 83.6, "LC-ωPBE-D3(BJ)": 86.3, "CCSD(T)": 91.8, "ωB97M-V in C-PCM": 90.3}]}, {"quantity": "the path's highest free energy above the separate reactants at 25 °C, in kJ/mol", "methods_and_checks": ["Each cluster is a free molecule, whose name gives the bond that breaks after a dash, or as atoms 1 and 2 of its SMILES, and one step's rate isn't a film's etch rate. The functionals' values are def2-TZVPD single points by PySCF 2.15.1, in SMD water unless another continuum is named, on B3LYP-D4's structures, which a learned potential proposed, and with B3LYP-D4's vibrations. Any CCSD(T) is Psi4 1.11's DLPNO, with MP2's correction to the basis limit and ωB97M-V's solvation. The separate reactants are the cluster alone, and the etchant with its waters, each at 1 mol/L but for water, which is pure. Every method's barrier is along the path whose top is the lowest found by ωB97M-V, though it may start from a minimum beside that path, and every method's highest free energy is on that same path, which needn't be the lowest by the other methods. These calculations missed their check against measurements. ωB97M-V's barriers are 13 kJ/mol (17%) off on average for molecules in water, and order 49 of 53 clearly different pairs rightly, but its differences are about as far off as the measured ones are large. Against films' etch rates it's 27 kJ/mol (30%) off for Si, Ge and their compounds, and 44 (54%) too low for metals' oxides. It orders only 24 of 35 clear pairs of films rightly, and wrongly makes nitride faster than silica in dilute HF, and Ge slower than Si in H₂O₂.", "H₃O⁺ has to stay beside the bond, and one of its own few waters attacks, so its barrier is probably higher than in a bath. ", "Water's own path also runs in such a bath, so a barrier above water's doesn't mean that this etchant slows the step."], "members": [{"member": "Si(OSiH₃)(OH)₂–OSiH₃", "PBE0-D3(BJ)": 86.5, "r²SCAN-D4": 85.3, "LC-ωPBE-D3(BJ)": 85.8, "CCSD(T)": 87.9, "ωB97M-V in C-PCM": 81.6}, {"member": "Si(OSiH₃)F₂–OSiH₃", "PBE0-D3(BJ)": 88.2, "r²SCAN-D4": 83.6, "LC-ωPBE-D3(BJ)": 86.3, "CCSD(T)": 91.8, "ωB97M-V in C-PCM": 90.3}]}]}